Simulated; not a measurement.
{"formula": "Rb6(PF6)F6", "space_group": "R-3", "property": "band gap", "method": {"name": "HSE06, without phonons or spin–orbit coupling", "program": "dft", "known_error": "We have no test on such magnets, and in our tests on 44 magnetic insulators of 3d metals HSE06 missed the measured gap by 0.7 eV on average."}, "notes": ["Coordinates of k are in the reciprocal axes of the conventional cell.", "The remaining notes are on the crystal's structure and ground state.", "r²SCAN can choose the wrong magnetic order, or give one to a crystal that really has none."], "caution": "The crystal's structure or ground state is in some doubt; see the notes after the results.", "values": {"band_gap_eV": 0.12, "gap_type": "direct", "valence_top_at": "zone-boundary point k = (0.5, 0, 0.5)", "conduction_bottom_at": "zone-boundary point k = (0.5, 0, 0.5)", "least_direct_gap_eV": 0.12, "sizes_of_the_largest_moments_within_atomic_spheres_μB": {"F": 0.16}}, "structure": {"cell": {"a": 12.096, "c": 10.637}, "sites": [["Rb", "18f", 0.0249, 0.2287, 0.6528], ["P", "3a", 0, 0, 0], ["F", "18f", 0.0192, 0.2263, 0.3953], ["F", "18f", 0.0179, 0.1173, 0.9122]], "relaxed_in": "r²SCAN", "starting_structure": "a guess, made by putting other elements into a known structure and scaling its cell"}, "ground_state": {"method": "r²SCAN", "program": "dft", "energy_above_hull_meV_per_atom": 77, "band_gap_eV": 0.06, "magnetic_order": "ferromagnetic", "kind_of_order_is_decided_in_this_method": false}, "notes_on_the_results": {"notes": ["Both edges belong to the minority spin.", "The conduction bands are as low at a point near k = (0.66, −0.37, 0.21), to within 0.01 eV.", "The remaining notes are on the crystal's structure and ground state.", "The magnetic order is undecided, since the lowest states are too close to rank with confidence."]}, "run_times": {"this_property": ["HSE06 single point with band energies, 2 runs (19 atoms, 3×3×3 k-mesh, spin-polarised): 96 s (bands at 9 k-points) and 3.3 min (bands at 4 k-points) on 16 vCPUs (Intel Xeon)."]}}